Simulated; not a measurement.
{"film": "amorphous InGaZnO₄", "defect": "one added F", "series": "Added F atoms in amorphous InGaZnO₄, from site to site", "method": "Plane-wave PAW DFT in our DFT code, at the one k-point (¼, ¼, ¼) and at the film's own fixed lattice. r²SCAN found the structures, with the middle of a smooth cutoff at 330 eV in the searches and then at 540 eV. HSE06, DD-PBE0 and HISS are single points at those structures, at 510 eV. DD-PBE0 has 1/ε∞ = 0.276 of exact exchange, by the film's calculated ε∞, and HISS is a double range-separated hybrid. An even number of electrons was relaxed without spin, and then tested for a lower magnetic state in r²SCAN, but not in the hybrids. \"HSE06, relaxed\" is no single point, but has each structure converged again in HSE06. At each charge DFT relaxed starting structures about the site. Where a first round of those gave a form of the wanted sort, with an even number of electrons, a learned potential proposed more. The lowest form of that sort was taken, which needn't be the lowest in the cell. Where hops were searched, it then settled, step by step, into any lower minimum that it reaches with its charge kept, either over less than 0.2 eV or, if that minimum is no hop away, by a way no higher than its lowest hop. The film wasn't annealed about it. Only the ion F⁻ was searched, between the film's atoms or in the place of an O that it pushes out. The first starts lay within about 3.5 Å of the chosen O, and were followed wherever they relaxed to. A hop moves the defect by over 1.5 Å, or changes which anions are bonded to each other. It keeps its charge all the way, and in r²SCAN has a barrier back of at least 0.15 eV. Ways on which the charge leaves for a band weren't aimed at, and don't count. A move of under 2.5 Å counts only if the ion both loses a metal and gains one. Changing places with an O was hardly searched. A hop may only cross the void that it's in, and leaving that can take several times as much, so the lowest doesn't show how mobile it is. A hop's barrier is r²SCAN's highest saddle over the start, with no zero-point energy or correction for images. Where it has several, those within 0.1 eV of that one were tested too, and some lower ones, as where its prefactor is large. Its rate adds the waiting time over any of them that lengthens the wait by a quarter or more in some method. An untested one may still be the slowest. A rate is along that one way, and counts no time in any minimum but the start. A hop's end may fall further. A single hop may be undone, so these aren't the activation energies of diffusion. Climbing-image nudged elastic bands (NEBs) ran towards the likeliest neighbouring minima. A saddle was sought at each hump, and any that converged was relaxed down both sides, until saddles, or NEBs with no hump, joined the two ends, or a few rounds had run. The lowest hops found are given, with each sort of end in turn. Rates are from harmonic transition-state theory with quantum modes and no thermal expansion, times Skodje and Truhlar's tunnelling factor for a parabolic barrier. A prefactor is one saddle's rate divided by exp(−barrier/kT), so it includes the zero-point energy, which the barrier leaves out. Every method's rate has r²SCAN's prefactor, in which any other mode within 15 cm⁻¹ of zero counts as 15. The modes are the whole cell's, at the lower cutoff. Structures and charges are r²SCAN's. A way that was still unjoined after a few rounds of NEBs was dropped, unless those put it under every joined hop, in which case more were run. In, Ga and Zn count as bonded to O, F or N within 2.65, 2.35 and 2.5 Å, and to Cl within 0.35 more. Two anions are bonded within 2.1 Å, or 2.3 with Cl. A metal's count of O leaves out an added O₂. Its bond to O is broken or made if it passes that length by 0.15 Å on both sides.", "film's_making": "The film is modelled by 8 cubic, periodic and stoichiometric cells of 168 atoms, with no surface and no hydrogen of their own. A learned potential cooled each from a melt, at 10 K/ps from 1,900 to 700 K, at no pressure. r²SCAN relaxed the cells to zero pressure, though a cube keeps a shear stress of about 1 GPa, and aged them: it put a vacancy (neutral, and +2) or a proton at each O, or a hydride beside each metal atom, relaxed, undid that and relaxed again, and kept any form that was over 0.04 eV lower with no O–O or metal–metal bond. A wider search can still find lower ones. A sputtered or ALD film isn't made so, and its structure may differ.", "known_errors": "At 14 sites of seven such defects in two compositions, r²SCAN's search was repeated with about twice the starts and paths. Two, of F and Cl in an O's place, found lower starts and hadn't ended. Of the others' 14 lowest barriers, eight stayed within 0.05 eV, and six fell, by 3 to 23%, so a lower hop is often missed. Converged again in cells four times as large, in r²SCAN at the lower cutoff, 13 barriers moved by 0.06 eV (root mean square; 4% of their mean), and one of them by about 20%. Another, which moves 26 atoms, didn't converge there. At the same structures, 94 r²SCAN barriers, none of them O₂'s, differed in VASP by 0.05 eV (root mean square; 4% of their mean), and the oxide ion's by 9%. Against the RPA at the same structures, 131 barriers of F, Cl, N₂ and the oxide ion differed by 8% in r²SCAN, 4% in HSE06, 5% in DD-PBE0 and 14% in HISS (root mean squares, over their mean of 1.3 eV). These defects' prefactors weren't tested, and nor was the harmonic approximation.", "lab_check": "We know of no measured barrier or rate that is surely this defect's, so these values are unchecked.", "cell": {"atoms": "In24 Ga24 Zn24 O96", "side_Å": 12.93, "film's_density_g/cm³": 5.84}, "site": "cell 1, site 81, an O that was chosen at random, apart from its cell's others", "charges": [{"charge": "−1", "start": {"it_is": "a fluoride ion", "its_anions": [{"atom": "F", "its_metals_(and_how_many_O_each_has)": "Zn at 1.99 Å (3 O), Zn at 2.08 Å (4 O), Zn at 2.44 Å (4 O)", "Bader_charge_e": -0.8}]}, "search": "21 relaxations at neighbouring places, 21 NEBs and 26 saddles, some of which may be the same", "hops": [{"hop": "F moves to another place", "its_move_Å": 3.65, "its_metals": {"kept": "Zn", "lost": "Zn2", "gained": "Zn"}, "saddles_on_the_way": 1, "film's_change": {"furthest_move": "F by 3.65 Å", "move_over_0.5_Å": "1 F", "bonds_broken": "1 In–O"}, "saddle": {"its_unstable_mode_moves_most": "F", "its_anions": [{"atom": "F", "its_metals_(and_how_many_O_each_has)": "Zn at 1.99 Å (4 O), Zn at 2.02 Å (4 O), In at 2.56 Å (6 O)", "Bader_charge_e": -0.8}], "atoms_within_3.5_Å_of_the_moving_F_xyz": "F 0.00 0.00 0.00; Zn 0.18 1.41 -1.40; Zn -1.87 0.30 0.72; O -1.52 1.98 -0.34; In 2.41 -0.85 0.15; O 1.17 -1.03 2.04; Ga 0.05 -2.27 1.30; O 2.03 0.30 -1.68; O -1.73 -1.74 1.06; O 1.06 -2.47 -0.27; O -0.21 0.52 -3.13; O -1.73 0.59 2.75", "imaginary_wavenumber_cm⁻¹": 70}, "end": {"it_is": "a fluoride ion", "its_anions": [{"atom": "F", "its_metals_(and_how_many_O_each_has)": "Zn at 2.09 Å (4 O), Zn at 2.10 Å (4 O)", "Bader_charge_e": -0.81}]}, "end_over_the_start_eV": {"r²SCAN": 0.46, "HSE06": 0.43, "DD-PBE0": 0.43, "HISS": 0.4, "HSE06, relaxed": 0.43}, "barrier_eV": {"r²SCAN": 0.64, "HSE06": 0.61, "DD-PBE0": 0.6, "HISS": 0.55, "HSE06, relaxed": 0.6}, "barrier's_range_across_methods": {"eV": 0.1, "percent_of_their_mean": 16}, "zero-point_change_eV": 0.02, "rates": {"100 °C": {"prefactor_THz": 2.0, "log10_of_the_rate_per_second": {"r²SCAN": 3.6, "HSE06": 4.1, "DD-PBE0": 4.3, "HISS": 4.9, "HSE06, relaxed": 4.1}, "range_in_decades": 1.3}, "250 °C": {"prefactor_THz": 2.3, "log10_of_the_rate_per_second": {"r²SCAN": 6.2, "HSE06": 6.5, "DD-PBE0": 6.6, "HISS": 7.1, "HSE06, relaxed": 6.5}, "range_in_decades": 0.9}, "400 °C": {"prefactor_THz": 2.4, "log10_of_the_rate_per_second": {"r²SCAN": 7.6, "HSE06": 7.8, "DD-PBE0": 7.9, "HISS": 8.3, "HSE06, relaxed": 7.9}, "range_in_decades": 0.7}}}, {"hop": "F moves to another place", "its_move_Å": 4.11, "its_metals": {"kept": "none", "lost": "Zn3", "gained": "InGa"}, "saddles_on_the_way": 2, "film's_change": {"furthest_move": "F by 4.11 Å", "move_over_0.5_Å": "1 F, 6 O and 2 Zn", "bonds_broken": "2 In–O and 2 Zn–O", "bonds_made": "1 In–O, 1 Ga–O and 2 Zn–O"}, "saddle": {"its_unstable_mode_moves_most": "O", "its_anions": [{"atom": "F", "its_metals_(and_how_many_O_each_has)": "Ga at 2.07 Å (4 O), In at 2.13 Å (4 O)", "Bader_charge_e": -0.81}], "moving_O's_metals": "Ga at 1.80 Å (4 O), Ga at 1.82 Å (5 O)", "atoms_within_3.5_Å_of_the_moving_O_xyz": "O 0.00 0.00 0.00; Ga 0.92 1.43 -0.61; Ga 0.35 -1.38 1.13; Ga -1.10 -0.02 -2.27; F 2.39 -0.01 -0.86; O -0.57 -2.55 -0.21; O -1.28 -1.06 2.10; O 0.08 1.42 -2.29; O 0.03 2.70 0.62; O -2.54 -0.27 -1.16; O 1.68 -0.56 2.29; In -2.48 -1.82 0.25; Zn -1.73 0.81 2.48; O -0.02 -1.45 -2.82; In 1.99 -1.25 -2.55", "imaginary_wavenumber_cm⁻¹": 62}, "end": {"it_is": "a fluoride ion", "its_anions": [{"atom": "F", "its_metals_(and_how_many_O_each_has)": "Ga at 2.06 Å (4 O), In at 2.11 Å (4 O)", "Bader_charge_e": -0.81}]}, "end_over_the_start_eV": {"r²SCAN": 0.96, "HSE06": 1.01, "DD-PBE0": 1.02, "HISS": 1.08, "HSE06, relaxed": 1.0}, "barrier_eV": {"r²SCAN": 1.46, "HSE06": 1.5, "DD-PBE0": 1.52, "HISS": 1.61, "HSE06, relaxed": 1.5}, "barrier's_range_across_methods": {"eV": 0.15, "percent_of_their_mean": 10}, "zero-point_change_eV": -0.02, "rates": {"100 °C": {"prefactor_THz": 54.0, "log10_of_the_rate_per_second": {"r²SCAN": -6.0, "HSE06": -6.6, "DD-PBE0": -6.8, "HISS": -8.0, "HSE06, relaxed": -6.6}, "range_in_decades": 2.1}, "250 °C": {"prefactor_THz": 53.0, "log10_of_the_rate_per_second": {"r²SCAN": -0.3, "HSE06": -0.8, "DD-PBE0": -0.9, "HISS": -1.8, "HSE06, relaxed": -0.8}, "range_in_decades": 1.5}, "400 °C": {"prefactor_THz": 52.0, "log10_of_the_rate_per_second": {"r²SCAN": 2.8, "HSE06": 2.5, "DD-PBE0": 2.4, "HISS": 1.7, "HSE06, relaxed": 2.5}, "range_in_decades": 1.1}}}], "barriers_of_the_other_hops_that_were_found,_in_r²SCAN_at_the_lower_cutoff_eV": [1.57, 1.68, 2.07, 2.25, 2.49]}], "note_on_the_runs": "A run of rough relaxations has up to four, with the time of all and the steps of the longest.", "run_times": ["rough r²SCAN relaxations of a search, in our DFT code, 6 runs (169 atoms): 542 to 1,467 s each on 4 vCPUs (AMD EPYC, Intel Xeon).", "rough r²SCAN bands, with their saddles and descents, in our DFT code, 21 runs (169 atoms): 229 to 5,223 s each on 4 vCPUs (AMD EPYC, Intel Xeon).", "r²SCAN saddle search and single point, in our DFT code, 2 runs (169 atoms): 192 to 207 s each on 8 vCPUs (AMD EPYC).", "single points in HSE06, DD-PBE0, HISS, with the search for lower states, in our DFT code, 4 runs (169 atoms): 44 to 56 s each on one H100.", "HSE06 saddle search and single point, in our DFT code, 2 runs (169 atoms): 34 to 38 s each on one H100.", "r²SCAN relaxation and single point, in our DFT code, 2 runs (169 atoms): 154 to 172 s each on 8 vCPUs (AMD EPYC).", "HSE06 relaxation and single point, in our DFT code, 2 runs (169 atoms): 26 s each on one H100.", "the whole cell's rough r²SCAN force constants, by finite differences, in our DFT code, 3 runs (169 atoms): 209 to 216 s each on one H100."]}